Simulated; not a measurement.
{"property": "the segregation of a surface solute to a step, and its effect on the step's energy", "crystal": "fcc Cu", "terrace": "(100)", "step": "the step along [011]", "guest": "Mg", "series": ["Solutes at the step along [011] on Cu(100), by the guest", "Mg as a solute at steps, by the surface and its step"], "method": "Plane-wave PAW DFT in VASP 6.6.1, in r²SCAN+rVV10, PBEsol and RPBE, with the datasets Mg and Cu (made for PBE), a cutoff of 400 eV and 0.3 eV of first-order Methfessel–Paxton smearing, from which the energies are extrapolated to none. In rVV10, b is 11.95. PBEsol relaxed the atoms, keeping their symmetry, until no force passed 0.019 eV/Å, with rough real-space projectors and 12 k-points in the whole zone. Each method's energy is a single point on that structure, stretched to the method's own bulk lattice, on 39 k-points in PBEsol and as dense a mesh in the others. The runs have no spin. There is no spin–orbit, zero-point or thermal term. No reconstruction was tried, though some real faces and edges have one. The slab is a (9 -1 1) vicinal face of 81 atoms, about 6 layers thick with its lowest 39 atoms held, whose terraces are 11.4 Å wide. It has one guest in each 7.6 Å along the steps. The k-mesh is about 1.4 times as dense each way as our usual one. All sites share that cell and k-mesh, and the single points have a dipole correction.", "definitions": "The guest took the place of one Cu atom in the top layer: in the terrace's middle, in the step's edge, or in its foot, which is the lower terrace's first bare row. It was also added against the step, where the next row would begin, and in each sort of hollow in the terrace's middle. Those slabs have one more Cu atom, which is counted at the bulk metal's energy, as if it came from a kink. Deeper sites, kinks and pairs of guests weren't tried, and any of them may lie lower. The binding is the lowest energy in the terrace's middle less the lowest at the step, so a positive one means that the guest gathers at steps. The ratio of occupancies is the Boltzmann factor of that alone, for dilute guests in equilibrium. The change in the step's energy is for moving one guest from the terraces to each 7.6 Å of step. Distances are PBEsol's, with the edge and the terrace's plane taken at the unrelaxed sites, and neighbours' coordinates are along the step, across it towards the lower terrace, and up from the terrace. A change in the work function is from the clean slab's, is converged only to about 0.04 eV, and is left out where a run's density hadn't settled enough for that.", "known_errors": "This method missed our check against 30 observations of whether a guest gathers at steps, which asked it to beat always guessing steps. The sign of r²SCAN+rVV10's binding was right in 27 of the 29 that it was run on, and PBEsol's and RPBE's in 28 of 30, exactly as many as by that guess. Every wrong sign was that of a binding within about 0.06 eV of zero, and r²SCAN+rVV10's for Fe in Pt compared unlike magnetic states. The test is weak: only two of the observed guests stay on terraces, several were seen as rows and not as single atoms, and it doesn't test the binding's size. Those counts are for our usual k-mesh. On a denser one, r²SCAN+rVV10's binding of S on Cu(100) goes from just under zero to 0.02 eV, which makes that sign wrong too. The cell's size is the largest numerical error that we found. In PBEsol tests of guests on Cu, Mo and Ru, terraces about 1.5 times as wide moved the binding by 0.01 to 0.12 eV, which is 5 to 40% of those over 0.1 eV. From five to seven layers, that of Cu in Mo ranged from 0.30 to 0.35 eV. From five to eight, that of In in Cu fell from 0.13 to 0.09 eV, though on a denser k-mesh only from 0.11 to 0.10. Denser meshes moved four guests' bindings by at most 0.02 eV (17%), but that of S on a thinner slab of Cu(100) from 0.03 to 0.06 eV. For 40 guests on Cu and Ag that we chose for their sensitivity to the mesh, one 1.4 times as dense each way as our usual one moved the bindings by a median of 0.03 eV and by at most 0.05 eV, and those over 0.1 eV by 4 to 30%. On Al, a mesh 1.7 times as dense each way as our usual one moved them by up to 0.05 eV, which took that of Ag from 0.25 to 0.20 eV (20%). Relaxing in each method moved those of In and O on Cu, which have no spin, by under 0.01 eV (5%). In r²SCAN+rVV10 it lowered that of Mo in Cu, whose moment differs between methods, by 0.03 eV (19%). Randomly moved starts found no lower site in four cases.", "binding_to_the_step_eV": {"r²SCAN+rVV10": 0.0, "PBEsol": -0.01, "RPBE": -0.05}, "agreement": "Its sign is too close to tell in at least one method, which is within 0.05 eV of zero.", "energies_relative_to_that_in_the_terrace_eV": {"in the edge": {"r²SCAN+rVV10": 0.0, "PBEsol": 0.01, "RPBE": 0.05}, "in the foot": {"r²SCAN+rVV10": 0.33, "PBEsol": 0.31, "RPBE": 0.16}, "added against the step": {"r²SCAN+rVV10": 0.05, "PBEsol": 0.07, "RPBE": 0.16}, "added on the terrace": {"r²SCAN+rVV10": 0.6, "PBEsol": 0.62, "RPBE": 0.65}}, "lowest_at_the_step": {"r²SCAN+rVV10": "in the edge, or added against the step, within 0.05 eV", "PBEsol": "in the edge", "RPBE": "in the edge"}, "check_of_the_k_mesh": "On the relaxations' mesh, which is about 2.1 times as coarse each way, PBEsol's binding changes by +16 meV, and its energies relative to the terrace by up to 16 meV.", "log10_of_the_ratio_of_the_best_step_site's_occupancy_to_the_best_terrace_site's": {"25 °C": {"r²SCAN+rVV10": 0.0, "PBEsol": -0.1, "RPBE": -0.9}, "200 °C": {"r²SCAN+rVV10": 0.0, "PBEsol": -0.1, "RPBE": -0.6}, "400 °C": {"r²SCAN+rVV10": 0.0, "PBEsol": -0.1, "RPBE": -0.4}}, "change_in_the_step's_energy_at_this_coverage_meV_per_ang": {"r²SCAN+rVV10": 0, "PBEsol": 1, "RPBE": 7}, "clean_step_energy_from_thicker_slabs_meV_per_ang": {"r²SCAN+rVV10": 71, "PBEsol": 65, "RPBE": 46}, "sites": [{"site": 1, "place": "in the terrace", "nearest_atoms": "4 Cu of the terrace at 2.62 to 2.65 Å and 4 Cu beneath the surface at 2.77 to 2.78 Å", "above_the_terrace's_plane_ang": 0.37, "energy_relative_to_that_in_the_terrace_eV": {"r²SCAN+rVV10": 0.0, "PBEsol": 0.0, "RPBE": 0.0}, "change_in_the_work_function_eV": {"PBEsol": -0.2}, "neighbours_from_the_guest_ang": ["Cu 2.58 0.00 -0.45", "Cu -2.58 0.00 -0.45", "Cu 0.00 -2.61 -0.41", "Cu 0.00 2.61 -0.44", "Cu -1.25 -1.27 -2.12", "Cu 1.25 -1.27 -2.12", "Cu -1.25 1.25 -2.14", "Cu 1.25 1.25 -2.14"]}, {"site": 2, "place": "in the edge", "nearest_atoms": "2 Cu of the edge at 2.61 Å, 2 Cu of the foot at 2.68 Å, 1 Cu of the terrace at 2.69 Å and 2 Cu beneath the surface at 2.73 Å", "beyond_the_edge_ang": 0.05, "above_the_edge_ang": 0.28, "energy_relative_to_that_in_the_terrace_eV": {"r²SCAN+rVV10": 0.0, "PBEsol": 0.01, "RPBE": 0.05}, "neighbours_from_the_guest_ang": ["Cu 2.57 -0.11 -0.41", "Cu -2.57 -0.11 -0.41", "Cu -1.27 1.25 -2.01", "Cu 1.27 1.25 -2.01", "Cu 0.00 -2.66 -0.34", "Cu -1.24 -1.31 -2.05", "Cu 1.24 -1.31 -2.05"]}, {"site": 3, "place": "in the foot", "nearest_atoms": "1 Cu of the terrace at 2.53 Å, 2 Cu of the edge at 2.58 Å, 2 Cu of the foot at 2.59 Å and 5 Cu beneath the surface at 2.70 to 2.94 Å", "beyond_the_edge_ang": 1.53, "above_the_edge_ang": -1.35, "energy_relative_to_that_in_the_terrace_eV": {"r²SCAN+rVV10": 0.33, "PBEsol": 0.31, "RPBE": 0.16}, "change_in_the_work_function_eV": {"PBEsol": -0.02}, "neighbours_from_the_guest_ang": ["Cu 0.00 2.48 -0.50", "Cu 1.31 -1.74 1.38", "Cu -1.31 -1.74 1.38", "Cu 2.55 -0.27 -0.37", "Cu -2.55 -0.27 -0.37", "Cu -1.26 0.99 -2.18", "Cu 1.26 0.99 -2.18", "Cu 0.00 -2.81 -0.40", "Cu 1.25 -1.51 -2.19", "Cu -1.25 -1.51 -2.19"]}, {"site": 4, "place": "added against the step", "nearest_atoms": "2 Cu of the foot at 2.60 Å, 1 Cu of the edge at 2.61 Å and 2 Cu of the terrace at 2.67 Å", "beyond_the_edge_ang": 2.51, "above_the_edge_ang": 0.17, "energy_relative_to_that_in_the_terrace_eV": {"r²SCAN+rVV10": 0.05, "PBEsol": 0.07, "RPBE": 0.16}, "change_in_the_work_function_eV": {"PBEsol": -0.51}, "neighbours_from_the_guest_ang": ["Cu -1.29 -1.22 -1.91", "Cu 1.29 -1.22 -1.91", "Cu 0.00 -2.60 -0.24", "Cu -1.26 1.30 -1.96", "Cu 1.26 1.30 -1.96"]}, {"site": 5, "place": "added on the terrace", "nearest_atoms": "4 Cu of the terrace at 2.60 to 2.61 Å", "above_the_terrace's_plane_ang": 1.88, "energy_relative_to_that_in_the_terrace_eV": {"r²SCAN+rVV10": 0.6, "PBEsol": 0.62, "RPBE": 0.65}, "change_in_the_work_function_eV": {"PBEsol": -0.65}, "neighbours_from_the_guest_ang": ["Cu 1.28 -1.26 -1.89", "Cu -1.28 -1.26 -1.89", "Cu 1.27 1.26 -1.90", "Cu -1.27 1.26 -1.90"]}], "clean_slab_in_PBEsol": {"work_function_eV": 4.59, "atom_of_the_terrace": {"neighbours_within_3.0_ang": 8, "filled_d_states'_centre_relative_to_the_Fermi_level_eV": -2.44}, "atom_of_the_foot": {"neighbours_within_3.0_ang": 10, "filled_d_states'_centre_relative_to_the_Fermi_level_eV": -2.66}, "atom_of_the_edge": {"neighbours_within_3.0_ang": 7, "filled_d_states'_centre_relative_to_the_Fermi_level_eV": -2.41}}, "bulk_lattices_ang": {"r²SCAN+rVV10": {"a": 3.571}, "PBEsol": {"a": 3.57}, "RPBE": {"a": 3.677}}, "run_times": ["r²SCAN+rVV10 fit of a bulk lattice, in VASP (1 atoms): 269 s on 16 vCPUs (AMD EPYC).", "PBEsol fit of a bulk lattice, in VASP (1 atoms): 50 s on 16 vCPUs (AMD EPYC).", "RPBE fit of a bulk lattice, in VASP (1 atoms): 55 s on 16 vCPUs (AMD EPYC).", "PBEsol relaxation of a slab, in VASP (27 atoms): 529 s on 16 vCPUs (AMD EPYC).", "PBEsol relaxation of a slab, in VASP, 5 runs (81 to 82 atoms): 1,015 to 2,563 s each on 32 vCPUs (AMD EPYC).", "PBEsol single point of a slab, in VASP, 7 runs (81 to 82 atoms): 979 to 1,994 s each on 32 vCPUs (AMD EPYC, Intel Xeon).", "r²SCAN+rVV10 single point of a slab, in VASP, 5 runs (81 to 82 atoms): 1,665 to 3,282 s each on 32 vCPUs (AMD EPYC, Intel Xeon).", "RPBE single point of a slab, in VASP, 5 runs (81 to 82 atoms): 1,463 to 3,115 s each on 32 vCPUs (AMD EPYC, Intel Xeon)."]}